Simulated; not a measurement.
{"formula": "Ac3AsS5Cl2", "space_group": "Cc", "property": "orbital make-up of the electronic states", "method": {"name": "r²SCAN+rVV10, with Löwdin's projections of the states", "program": "our DFT code", "known_error": "In our tests on 61 crystals, our DFT code and VASP agreed within 0.05 eV on a centre and 1 point on a share nine times in ten, but another choice of orbitals often changes a share by 10 to 60% of itself, and typically moves a centre by 0.1 eV, or by 0.3 for an early metal's d and 0.7 for a metal's p."}, "notes": ["Our DFT code projects the states on free atoms' orbitals, made orthogonal by Löwdin's method, and our own script averages over energy, so counts and shares are approximate.", "A shell's centre is the mean energy of the middle 80% of its filled states, over all its element's atoms, and its marks are the means around their 10% and 90% points. Its count includes its share of the bonds, so a formally empty shell has one too.", "Energies are from the valence-band top, and states are counted down to −12 eV, or −17 for Ac 6d, As 4s, As 4p, S 3p and Cl 3p. A shell may have gaps between its marks, so its centre is a mean and needn't be a level. Weight in a distant band can pull a mark far out, and the centre too.", "The shares of the highest filled and the lowest empty state are means over any states that are degenerate with them. Those within 0.3 eV can differ, since a flatter band nearby can outweigh that state.", "The rest of the states lies in shells that aren't named, such as most elements' outer s, or in no orbital, as between the atoms. Most metals' empty p shells aren't projected on, so their neighbours' counts and shares take in part of that weight.", "The d shell of Ac is wide enough to take in part of the neighbours' states, so its weight in the filled states can be too high.", "The f shell of Ac is empty in the free atom, so its count is mixed in from other states, and its weight in the filled states depends much on the projection.", "r²SCAN puts the empty f levels of Ac too low, so their share of the lowest empty states can be too high.", "The values leave out spin–orbit coupling.", "The remaining notes are on the crystal's structure and ground state.", "The gap in r²SCAN+rVV10 is typically 20 to 30% too narrow, by our tests."], "values": {"filled_shells": {"Ac 6d": {"electrons_per_atom": 1.7, "centre_eV": null, "lower_mark_eV": null, "upper_mark_eV": -0.8}, "Ac 5f": {"electrons_per_atom": 0.5, "centre_eV": -2.24, "lower_mark_eV": -9.0, "upper_mark_eV": -0.4}, "As 4s": {"electrons_per_atom": 1.7, "centre_eV": -10.16, "lower_mark_eV": -14.8, "upper_mark_eV": -2.6}, "As 4p": {"electrons_per_atom": 2.7, "centre_eV": null, "lower_mark_eV": null, "upper_mark_eV": -1.2}, "S 3p": {"electrons_per_atom": 4.6, "centre_eV": -1.64, "lower_mark_eV": -4.5, "upper_mark_eV": -0.4}, "Cl 3p": {"electrons_per_atom": 5.4, "centre_eV": -2.72, "lower_mark_eV": -3.5, "upper_mark_eV": -1.6}}, "shares_within_0.3_eV_of_the_valence_band_top_percent": {"S 3p": 79, "Ac 6d": 5, "Ac 5f": 5, "As 4p": 4, "As 4s": 2, "Cl 3p": 2, "the rest": 3}, "shares_within_0.3_eV_of_the_conduction_band_bottom_percent": {"S 3p": 26, "As 4p": 25, "Ac 6d": 23, "As 4s": 10, "Ac 5f": 6, "Cl 3p": 1, "the rest": 10}, "shares_of_the_highest_filled_state_percent": {"S 3p": 84, "Ac 6d": 5, "Cl 3p": 5, "Ac 5f": 3, "As 4s": 1, "the rest": 2}, "shares_of_the_lowest_empty_state_percent": {"Ac 6d": 28, "S 3p": 23, "As 4p": 22, "As 4s": 11, "Ac 5f": 5, "the rest": 11}}, "structure": {"cell": {"a": 22.775, "b": 7.232, "c": 7.334, "beta": 99.18}, "sites": [["Ac", "4a", 0, 0.204, 0], ["Ac", "4a", 0.1525, 0.2115, 0.6493], ["Ac", "4a", 0.299, 0.213, 0.1441], ["As", "4a", 0.4522, 0.1916, 0.953], ["S", "4a", 0.0285, 0.4187, 0.6632], ["S", "4a", 0.0728, 0.0541, 0.3284], ["S", "4a", 0.229, 0.0508, 0.4006], ["S", "4a", 0.387, 0.0408, 0.4771], ["S", "4a", 0.4178, 0.414, 0.129], ["Cl", "4a", 0.1581, 0.3828, 0.0268], ["Cl", "4a", 0.2821, 0.3958, 0.7697]], "relaxed_in": "r²SCAN+rVV10", "starting_structure": "a guess, made by putting other elements into another crystal's structure, and relaxing or resizing it with learned potentials"}, "ground_state": {"method": "r²SCAN+rVV10", "program": "our DFT code", "energy_above_hull_meV_per_atom": 0, "magnetic_order": "none"}, "notes_on_the_results": {"notes": ["Part of Ac 6d lies far down, among the s bands, which pull its lower mark down to −12.8 eV, and can pull its centre too, which comes out at −3.79 eV, so neither is given as a value.", "Part of As 4p lies far down, among the s bands, which pull its lower mark down to −12.1 eV, and can pull its centre too, which comes out at −4.36 eV, so neither is given as a value."]}, "run_times": {"this_property": ["Our DFT code, r²SCAN+rVV10 single point with density of states (22 atoms, 4×4×4 k-mesh, 8×8×8 k-mesh for the density of states): 7.9 min on 16 vCPUs (Intel Xeon)."]}}